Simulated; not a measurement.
{"material": "P6₃/mmc WS₂(0001) on R-3m TlBiS₂(0001)", "family": "junctions of semiconductors and insulators", "design": {"substrate": "TlBiS2", "film": "WS2", "fit": 1}, "method": "One abrupt interface between two stoichiometric slabs in vacuum, at 0 K, with the film strained to the substrate. Indices are on the axes of each space group's standard setting. Each crystal was relaxed beforehand in r²SCAN+rVV10 in VASP. The learned potential PET-MAD ranked its faces and endings, and with D3 chose the arrangement, and but for magnetic metals and some other magnets set the film's thinning and inner displacements and each slab's far face, which DFT holds as they are. r²SCAN+rVV10 in our DFT code (PAW, 480 eV, dipole correction) relaxed up to 6 Å on each side of the interface, and the same atoms of each slab alone, for up to three pairs of endings. The values are those of the pair with the highest work of separation less the cost of its two cuts, which is the potential's less what the bare slabs gain in DFT. Band edges are those of the unstrained bulk crystals in HSE06, plus any spin–orbit shift, lined up by the atoms' potentials in each slab's middle, and followed to the interface along any field there. The spin–orbit shifts of TlBiS₂ are HSE06's own, on that build. They're how far the whole zone's edges move, against the mean potential, when the coupling is turned on. The spin–orbit shifts of WS₂ are from r²SCAN in VASP.", "check_against_measurements": {"summary": "The valence offsets were compared with published measurements on 103 pairs, whatever face was measured, and the conduction offsets on 40, many of them derived from measured gaps. They were 0.91 and 0.93 eV off (root mean square). Half of the valence offsets were within 0.38 eV, but 19 missed by over 1 eV, and the worst by 3.9 eV. Sorted afterwards, those with a face that is said to be made neutral by a partly filled plane, or with a warning of a field, did no better than predicting no change, and those with a gap of over 6 eV were about 1.2 eV off. The work and the dipole are unchecked. About a fifth of the library was added after this comparison: most of its magnets, ordered alloys and semimetals, every crystal of over 24 atoms, and those with Pr, Nd or a noble gas.", "properties": {"valence offset": {"bar": "missed, with a mean error in a change of 0.92 eV, against a bar of 0.35 and 1.76 for predicting no change", "least_change_taken_as_resolved": "0.95 eV"}, "conduction offset": {"bar": "missed, with a mean error in a change of 0.70 eV, against a bar of 0.35 and 1.42 for predicting no change", "least_change_taken_as_resolved": "0.95 eV"}}}, "known_limit": "Our DFT code often warns that a k-mesh, which is shifted off Γ, lacks the crystal's symmetry. For 107 bulk crystals with that warning, the HSE06 gaps were within 0.1 eV of VASP's. Its effect on the slabs is untested.", "warnings": ["Nothing tests how far the two crystals would react in time, or whether this interface could be grown. Other faces, endings or oxygen contents can give very different values."], "caution": "Some of these results are doubtful; see the notes after them.", "substrate": {"formula": "TlBiS2", "space_group": "R-3m", "lattice_lengths_A": [4.101, 4.101, 22.053], "face": "(0001)", "cells_in_the_ending": 2, "outer_planes_before_relaxing": "Tl, S₂ at 2.1 Å", "on_the_relaxed_bare_face": "each element's outermost atom lies at a depth of 0.0 Å for Tl, 1.8 Å for S and 3.3 Å for Bi", "hse06_gap_eV": 0.23, "r2scan_rvv10_gap_without_spin_orbit_coupling_eV": 0.58, "spin_orbit_coupling_included": true, "bare_ionisation_energy_eV": 4.29, "bare_electron_affinity_eV": 4.06}, "film": {"formula": "WS2", "space_group": "P6_3/mmc", "lattice_lengths_A": [3.167, 3.167, 12.419], "face": "(0001)", "cells_in_the_ending": 1, "outer_planes_before_relaxing": "S, W at 1.6 Å", "on_the_relaxed_bare_face": "each element's outermost atom lies at a depth of 0.0 Å for S and 1.6 Å for W", "note": "The lattice lengths are the unstrained crystal's, and the bare levels the strained film's.", "hse06_gap_eV": 1.5, "r2scan_rvv10_gap_without_spin_orbit_coupling_eV": 1.11, "spin_orbit_coupling_included": true, "bare_ionisation_energy_eV": 5.33, "bare_electron_affinity_eV": 3.84}, "fit": "7 cells of WS₂(0001) on 4 of TlBiS₂(0001), with [41-50] along [1-210], in 58.2 Å² and 132 atoms; the film is strained by −2.1% and −2.1% in the plane and +1.7% along its normal", "values": {"valence_offset_eV": -0.99, "conduction_offset_eV": 0.27, "work_of_separation_J_per_m2": 0.22, "shortest_distance_across_A": 3.29, "interface_dipole_eV": 0.05, "alignment": "straddling (type I), with the lower conduction edge in TlBiS₂ and the higher valence edge in TlBiS₂"}, "standard_errors": {}, "definitions": {"valence_offset_eV": "The film's valence edge less the substrate's.", "conduction_offset_eV": "The film's conduction edge less the substrate's.", "work_of_separation_J_per_m2": "The energy to part the interface into two relaxed slabs, with the film still strained.", "shortest_distance_across_A": "The shortest distance between an atom of the substrate and one of the film.", "interface_dipole_eV": "How far joining raises the film's levels against the substrate's, from where a common vacuum level puts them."}, "search": ["the learned potential PET-MAD, with D3's dispersion, relaxed 32 placings, and has a work of separation of 0.30 J/m² for this one", "TlBiS₂(0001) is made neutral by a partly filled outer plane, and ends, before relaxing and in 2 cells of its face, in Tl, S₂ at 2.1 Å", "WS₂ ends, before relaxing and in one cell of its face, in S, W at 1.6 Å"], "other_endings": [], "bonding": "shortest distance across 3.29 Å (S–Tl, the film's atom first); contacts within 1.17 times their covalent radii and 0.7 Å of both atoms' shortest: none", "structure": {"cell_A": [[-8.201, 0.0, 0.0], [4.101, -7.102, 0.0], [0.0, 0.0, 60.48]], "symbols": "Tl S S Bi Bi S S Tl Tl S S Bi Bi S S Tl Tl S S Bi Bi S S Tl Tl S S Bi Bi S S Tl Tl S S Bi Bi S S Tl Tl S S Bi Bi S S Tl S W S S W S S W S S W S S W S S W S S W S S W S S W S S W S S W S S W S S W S S W S S W S S W S S W S S W S S W S S W S S W S S W S S W S S W S S W S S W S S W S S W S", "substrate_atoms": 48, "positions_from_the_learned_potential_A": [[-2.1, -3.58, 7.11], [-4.05, -4.7, 9.01], [-2.12, -1.22, 8.96], [-0.01, -2.37, 10.55], [-4.12, -2.37, 10.54], [-1.99, -3.51, 12.13], [1.98, -3.59, 12.1], [-2.05, -1.18, 14.23], [-4.1, -4.73, 14.23], [-4.1, -2.37, 16.34], [-0.0, -2.37, 16.34], [-6.15, -3.55, 17.91], [-2.05, -3.55, 17.91], [-2.05, -1.18, 19.48], [-4.1, -4.73, 19.48], [-0.0, -2.37, 21.58], [-4.1, -2.37, 21.58], [-2.11, -3.58, 23.61], [-4.06, -7.08, 23.63], [-4.1, -4.74, 25.23], [-2.04, -1.17, 25.23], [0.0, -2.37, 26.71], [-4.05, -2.36, 26.79], [-1.89, -3.54, 28.59], [-4.15, -0.03, 7.11], [-6.1, -1.15, 9.01], [-0.07, -4.77, 8.96], [2.04, -5.92, 10.55], [-2.07, -5.92, 10.54], [0.07, -7.06, 12.13], [-0.07, -0.03, 12.1], [-0.0, -4.73, 14.23], [-6.15, -1.18, 14.23], [-2.05, -5.92, 16.34], [2.05, -5.92, 16.34], [-8.2, -0.0, 17.91], [-4.1, -0.0, 17.91], [0.0, -4.73, 19.48], [-6.15, -1.18, 19.48], [2.05, -5.92, 21.58], [-2.05, -5.92, 21.58], [-4.13, -0.02, 23.59], [-6.12, -3.53, 23.62], [-6.15, -1.19, 25.2], [0.02, -4.74, 25.2], [1.99, -5.95, 26.75], [-2.04, -5.9, 26.75], [-4.16, -0.01, 28.61], [-0.97, -0.62, 53.37], [-2.73, -0.28, 51.78], [-0.97, -0.62, 50.2], [-2.73, -0.28, 47.14], [-0.97, -0.62, 45.56], [-2.73, -0.28, 43.97], [-0.97, -0.62, 40.83], [-2.73, -0.28, 39.24], [-0.97, -0.62, 37.66], [-2.72, -0.27, 34.6], [-0.95, -0.61, 33.02], [-2.7, -0.27, 31.44], [-2.14, -6.71, 53.37], [-3.9, -6.37, 51.78], [-2.14, -6.71, 50.2], [-3.9, -6.37, 47.14], [-2.14, -6.71, 45.56], [-3.9, -6.37, 43.97], [-2.14, -6.7, 40.83], [-3.9, -6.37, 39.24], [-2.14, -6.7, 37.66], [-3.89, -6.36, 34.6], [-2.14, -6.7, 33.01], [-3.89, -6.36, 31.42], [-4.49, -4.68, 53.37], [1.96, -4.34, 51.78], [-4.49, -4.68, 50.2], [1.96, -4.34, 47.14], [-4.49, -4.68, 45.56], [1.96, -4.34, 43.97], [-4.49, -4.68, 40.83], [1.96, -4.34, 39.24], [-4.49, -4.68, 37.66], [1.96, -4.33, 34.6], [-4.48, -4.67, 33.01], [1.97, -4.33, 31.42], [0.79, -5.69, 53.37], [-0.97, -5.35, 51.78], [0.78, -5.69, 50.2], [-0.97, -5.35, 47.14], [0.79, -5.69, 45.56], [-0.97, -5.36, 43.97], [0.78, -5.69, 40.83], [-0.97, -5.35, 39.24], [0.79, -5.69, 37.66], [-0.96, -5.34, 34.59], [0.8, -5.68, 33.01], [-0.96, -5.34, 31.43], [-1.56, -3.66, 53.37], [-3.31, -3.32, 51.78], [-1.56, -3.66, 50.2], [-3.31, -3.33, 47.14], [-1.56, -3.66, 45.56], [-3.31, -3.33, 43.97], [-1.56, -3.66, 40.83], [-3.31, -3.32, 39.24], [-1.56, -3.66, 37.66], [-3.31, -3.31, 34.6], [-1.55, -3.65, 33.01], [-3.32, -3.31, 31.44], [-3.9, -1.63, 53.37], [-5.66, -1.3, 51.78], [-3.9, -1.63, 50.2], [-5.66, -1.3, 47.14], [-3.9, -1.64, 45.56], [-5.66, -1.3, 43.97], [-3.9, -1.63, 40.83], [-5.66, -1.29, 39.24], [-3.9, -1.63, 37.66], [-5.65, -1.28, 34.59], [-3.9, -1.62, 33.01], [-5.65, -1.29, 31.42], [1.37, -2.65, 53.37], [-0.39, -2.31, 51.78], [1.37, -2.65, 50.2], [-0.38, -2.31, 47.14], [1.37, -2.65, 45.56], [-0.38, -2.31, 43.97], [1.37, -2.65, 40.83], [-0.39, -2.31, 39.24], [1.37, -2.65, 37.66], [-0.38, -2.3, 34.6], [1.38, -2.64, 33.01], [-0.37, -2.3, 31.42]], "relaxed_positions_A": [[-2.1, -3.58, 7.11], [-4.05, -4.7, 9.01], [-2.12, -1.22, 8.96], [-0.01, -2.37, 10.55], [-4.12, -2.37, 10.54], [-1.99, -3.51, 12.13], [1.98, -3.59, 12.1], [-2.05, -1.18, 14.23], [-4.1, -4.73, 14.23], [-4.1, -2.37, 16.34], [0.0, -2.37, 16.34], [-6.15, -3.55, 17.91], [-2.05, -3.55, 17.91], [-2.05, -1.18, 19.48], [-4.1, -4.73, 19.48], [0.0, -2.37, 21.58], [-4.1, -2.37, 21.58], [-2.08, -3.57, 23.67], [-4.05, -7.11, 23.68], [-4.09, -4.74, 25.23], [-2.02, -1.17, 25.26], [0.03, -2.37, 26.76], [-4.05, -2.38, 26.83], [-1.91, -3.56, 28.53], [-4.15, -0.03, 7.11], [-6.1, -1.15, 9.01], [-0.07, -4.77, 8.96], [2.04, -5.92, 10.55], [-2.07, -5.92, 10.54], [0.07, -7.06, 12.13], [-0.07, -0.03, 12.1], [0.0, -4.73, 14.23], [-6.15, -1.18, 14.23], [-2.05, -5.92, 16.34], [2.05, -5.92, 16.34], [-8.2, 0.0, 17.91], [-4.1, 0.0, 17.91], [0.0, -4.73, 19.48], [-6.15, -1.18, 19.48], [2.05, -5.92, 21.58], [-2.05, -5.92, 21.58], [-4.1, -0.02, 23.66], [-6.12, -3.55, 23.67], [-6.15, -1.2, 25.21], [0.04, -4.73, 25.24], [2.03, -5.94, 26.79], [-2.04, -5.92, 26.79], [-4.11, 0.0, 28.52], [-0.97, -0.6, 53.49], [-2.73, -0.27, 51.91], [-0.97, -0.61, 50.32], [-2.72, -0.27, 47.26], [-0.97, -0.61, 45.68], [-2.72, -0.27, 44.1], [-0.97, -0.6, 40.95], [-2.73, -0.27, 39.36], [-0.97, -0.6, 37.78], [-2.73, -0.27, 34.65], [-0.96, -0.61, 33.07], [-2.71, -0.28, 31.49], [-2.14, -6.69, 53.49], [-3.9, -6.36, 51.91], [-2.14, -6.69, 50.32], [-3.9, -6.36, 47.26], [-2.14, -6.7, 45.68], [-3.9, -6.36, 44.1], [-2.14, -6.69, 40.95], [-3.9, -6.35, 39.36], [-2.14, -6.69, 37.78], [-3.89, -6.36, 34.65], [-2.14, -6.7, 33.06], [-3.9, -6.36, 31.47], [-4.48, -4.66, 53.49], [1.96, -4.33, 51.91], [-4.48, -4.66, 50.32], [1.96, -4.33, 47.26], [-4.48, -4.67, 45.68], [1.96, -4.33, 44.1], [-4.48, -4.66, 40.95], [1.96, -4.32, 39.36], [-4.48, -4.66, 37.78], [1.96, -4.33, 34.65], [-4.49, -4.67, 33.06], [1.96, -4.33, 31.46], [0.79, -5.68, 53.49], [-0.97, -5.34, 51.91], [0.79, -5.68, 50.32], [-0.97, -5.34, 47.26], [0.79, -5.68, 45.68], [-0.97, -5.34, 44.1], [0.79, -5.68, 40.95], [-0.97, -5.34, 39.36], [0.79, -5.68, 37.78], [-0.97, -5.34, 34.64], [0.79, -5.68, 33.06], [-0.97, -5.34, 31.47], [-1.55, -3.65, 53.49], [-3.31, -3.31, 51.91], [-1.56, -3.65, 50.32], [-3.31, -3.31, 47.26], [-1.55, -3.65, 45.68], [-3.31, -3.31, 44.1], [-1.56, -3.65, 40.95], [-3.31, -3.31, 39.36], [-1.55, -3.65, 37.78], [-3.32, -3.32, 34.65], [-1.56, -3.65, 33.06], [-3.33, -3.31, 31.48], [-3.9, -1.62, 53.49], [-5.65, -1.28, 51.91], [-3.9, -1.62, 50.32], [-5.65, -1.28, 47.26], [-3.9, -1.62, 45.68], [-5.65, -1.28, 44.1], [-3.9, -1.62, 40.95], [-5.66, -1.28, 39.36], [-3.9, -1.62, 37.78], [-5.66, -1.28, 34.65], [-3.9, -1.62, 33.06], [-5.66, -1.29, 31.47], [1.37, -2.63, 53.49], [-0.38, -2.3, 51.91], [1.37, -2.63, 50.32], [-0.38, -2.3, 47.26], [1.37, -2.64, 45.68], [-0.38, -2.3, 44.1], [1.37, -2.63, 40.95], [-0.38, -2.29, 39.36], [1.37, -2.63, 37.78], [-0.38, -2.31, 34.65], [1.37, -2.64, 33.06], [-0.38, -2.3, 31.47]], "largest_force_eV_per_A": 0.055}, "notes_on_the_results": {"warnings": ["TlBiS₂'s bare levels, and so the dipole, are those of its partly filled plane, and may be far from a real surface's. So may the line-up, where the crystals hardly bond.", "Spin–orbit coupling may close or invert TlBiS₂'s gap, so its edges may be out by a few tenths of an eV.", "The comparison with measurements had no search of the whole zone, and took every spin–orbit shift from r²SCAN, so it doesn't test how the edges of TlBiS₂ are found here."]}, "run_times": ["structure search with the learned potential PET-MAD and D3 (132 atoms): 226 s on 16 vCPUs (AMD EPYC).", "r²SCAN+rVV10 potentials and edges of a bulk crystal in our DFT code, 2 runs (4 to 6 atoms): 7 s each on 16 vCPUs (AMD EPYC, Intel Xeon).", "HSE06 band edges of a bulk crystal in our DFT code, 2 runs (4 to 6 atoms): 9 to 10 s each on 16 vCPUs (AMD EPYC, Intel Xeon).", "r²SCAN+rVV10 relaxation of a slab in our DFT code, 3 runs (48 to 132 atoms): 20 to 155 s each on 16 vCPUs (AMD EPYC, Intel Xeon).", "r²SCAN+rVV10 single point of a slab in our DFT code, 3 runs (48 to 132 atoms): 50 to 236 s each on 16 vCPUs (AMD EPYC, Intel Xeon).", "HSE06 band edges of TlBiS₂, at listed points and over the zone, in our DFT code (4 atoms): 13 s on 16 vCPUs (AMD EPYC).", "HSE06 band edges of TlBiS₂ over the zone, without and with spin–orbit coupling, each started from r²SCAN, in our DFT code (4 atoms): 46 s on 16 vCPUs (Intel Xeon).", "HSE06 band edges of WS₂, at listed points and over the zone, in our DFT code (6 atoms): 9 s on 16 vCPUs (AMD EPYC)."]}